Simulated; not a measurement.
{"formula": "Zr2Ta3W", "space_group": "R-3m", "property": "plasma frequency and Fermi velocity", "method": {"name": "r²SCAN", "program": "The DFT code and BoltzTraP2 26.3.1", "known_error": "In our tests on 28 metals, its plasma frequencies missed the measured ones by 13% in the median and were mostly too high, most of all in the magnets Fe and FeSn, at 1.7 and 2.6 times the measured."}, "notes": ["BoltzTraP2 interpolated the bands from 1313 irreducible k-points. The sums over the Fermi surface are at 300 K, without spin–orbit coupling. The plasma frequency is Drude's, unscreened. All electrons are taken to have one mean free path λ, which isn't calculated. Correlations that make electrons heavier are left out."], "values": {"plasma_frequency_eV": 3.81, "rms_fermi_velocity_1e5_m_per_s": 2.72, "resistivity_times_mean_free_path_1e-16_ohm_m2": 10.0, "lowest_plasma_frequency_eV": 3.79, "highest_plasma_frequency_eV": 3.86, "resistivity_times_mean_free_path_along_best_axis_1e-16_ohm_m2": 9.3, "resistivity_times_mean_free_path_along_worst_axis_1e-16_ohm_m2": 10.4}, "structure": {"cell": {"a": 5.636, "c": 12.931}, "sites": [["Zr", "6c", 0, 0, 0.3743], ["Ta", "9d", 0.5, 0, 0.5], ["W", "3a", 0, 0, 0]], "relaxed_in": "r²SCAN", "starting_structure": "a guess, made by putting other elements into another crystal's structure, and relaxing or resizing it with learned potentials"}, "ground_state": {"method": "r²SCAN", "program": "dft", "energy_above_hull_meV_per_atom": 46, "magnetic_order": "none"}, "notes_on_the_results": {"notes": ["The plasma frequency is 3.79 eV in the ab plane and 3.86 along c, with a root mean square of 3.81. On their own k-mesh, these sums have 1.48 states per eV and atom at the Fermi level.", "The resistivity times λ is 10.4 × 10⁻¹⁶ Ω m² in the ab plane and 9.30 along c, with a harmonic mean of 10.0."]}, "run_times": {"this_property": ["r²SCAN single point with band energies, 2 runs (6 atoms, 432 k-points): 13 s (bands at 77 k-points) and 17 s (bands at 189 k-points) on 4 vCPUs (AMD EPYC).", "r²SCAN single point with band energies, 5 runs (6 atoms, 432 k-points): from 11 s (bands at 489 k-points) to 14 s (bands at 1,313 k-points) on 16 vCPUs (AMD EPYC), summing to 61 s.", "BoltzTraP2, band interpolation and Boltzmann transport, 4 runs (6 atoms, 7 bands): from 6 s (77 irreducible k-points) to 14 s (1,313 irreducible k-points) on 4 vCPUs (Intel Xeon), summing to 33 s.", "Together these used 20 vCPU-minutes."]}}